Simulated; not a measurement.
{"material": "P4₂/mnm RuO₂(100) on F-43m TmNiSb(110)", "family": "metals on semiconductors and insulators", "design": {"substrate": "TmNiSb", "film": "RuO2", "fit": 1}, "method": "One abrupt interface between two stoichiometric slabs in vacuum, at 0 K, with the film strained to the substrate. Indices are on the axes of each space group's standard setting. Each crystal was relaxed beforehand in r²SCAN+rVV10 in VASP. The learned potential PET-MAD ranked its faces and endings, and with D3 chose the arrangement, and but for magnetic metals and some other magnets set the film's thinning and inner displacements and each slab's far face, which DFT holds as they are. r²SCAN+rVV10 in our DFT code (PAW, 480 eV, dipole correction) relaxed up to 6 Å on each side of the interface, and the same atoms of each slab alone, for up to three pairs of endings. The values are those of the pair with the highest work of separation less the cost of its two cuts, which is the potential's less what the bare slabs gain in DFT. Band edges are those of the unstrained bulk crystals in HSE06, plus any spin–orbit shift from r²SCAN in VASP, lined up by the atoms' potentials in each slab's middle, and followed to the interface along any field there.", "check_against_measurements": {"summary": "The barriers were compared with published measurements on 249 pairs, whatever face was measured and with a pair's two barriers related by its measured gap, and were 0.45 eV off for electrons and 0.53 for holes (root mean square), with the largest misses on wide gaps. Their differences between two substrates under one metal beat predicting none, though for electrons only narrowly without the gaps of over 5 eV, but those between two metals on one substrate didn't: they were 0.44 eV off against 0.38, though 70% of those measured at 0.2 eV or more had the right sign. The works were compared with those of 62 pairs, mostly from liquid drops on ceramics or glass and then raised by 28% (the median by which the solid metals' calculated surface energies exceed their liquids' measured surface tensions), and were 0.76 J/m² too high on average, most of all on nitrides, SiC and diamond, and their differences were worse than predicting none (1.04 against 0.54 J/m²). The dipole is unchecked. Where two metals' barriers were calculated to differ by 0.65 eV or more, the measured difference was typically a third of that, so a ranking of metals is the calculation's, and may not hold in real contacts. The 25 electron barriers that were calculated at 0.6 eV or less, with 1.5 eV or more for holes, were 0.5 eV too low on average. About a fifth of the library was added after this comparison: most of its magnets, ordered alloys and semimetals, every crystal of over 24 atoms, and those with Pr, Nd or a noble gas. Eleven electron barriers with those metals, seven of them Cr's, were then 0.77 eV off, or 0.43 without Cr on BN, which was 2.2 eV too low. Three more were stopped unfinished.", "properties": {"electron barrier": {"bar": "missed, with an error in a change of substrate of 0.63 eV, against a bar of 0.40 and 1.31 for predicting no change", "least_change_taken_as_resolved": "0.65 eV"}, "hole barrier": {"bar": "missed, with an error in a change of substrate of 0.80 eV, against a bar of 0.40 and 1.71 for predicting no change", "least_change_taken_as_resolved": "0.8 eV"}}, "failed": {"a barrier's change between two metals on one substrate": "an error of 0.44 eV, against a bar of 0.40 and 0.38 for predicting no change", "work of separation": "an error in a change of 1.04 J/m², against a bar of 0.45 and 0.54 for predicting no change"}}, "known_limit": "Against measurements of liquid metals on crystals with a gap, this method's works of separation did worse than predicting no change. They are those of ideal, clean faces, and can be many times the measured ones, above all on diamond, SiC and nitrides. Where our DFT code holds a lanthanide's 4f shell in the core, it uses pslibrary's PAW files with an added f projector. That projector was set by agreement with VASP, so a repeat in VASP isn't wholly independent.", "warnings": ["The 4f electrons of Tm are held in the core, as for a trivalent atom, by pslibrary's PAW files with an added f projector that was set by agreement with VASP.", "Nothing tests how far the two crystals would react in time, or whether this interface could be grown. Other faces, endings or oxygen contents can give very different values."], "caution": "Some of these results are doubtful; see the notes after them.", "substrate": {"formula": "TmNiSb", "space_group": "F-43m", "lattice_lengths_A": [6.233, 6.233, 6.233], "face": "(110)", "cells_in_the_ending": 1, "outer_planes_before_relaxing": "TmNiSb, TmNiSb at 2.2 Å", "on_the_relaxed_bare_face": "each element's outermost atom lies at a depth of 0.0 Å for Sb, 0.1 Å for Tm and 0.3 Å for Ni", "hse06_gap_eV": 0.38, "r2scan_rvv10_gap_without_spin_orbit_coupling_eV": 0.36, "spin_orbit_coupling_included": true, "bare_ionisation_energy_eV": 3.91, "bare_electron_affinity_eV": 3.53}, "film": {"formula": "RuO2", "space_group": "P4_2/mnm", "lattice_lengths_A": [4.469, 4.469, 3.11], "face": "(100)", "cells_in_the_ending": 1, "outer_planes_before_relaxing": "O, Ru at 0.9 Å, O at 1.7 Å, O at 2.2 Å", "on_the_relaxed_bare_face": "each element's outermost atom lies at a depth of 0.0 Å for O and 0.9 Å for Ru", "note": "The lattice lengths are the unstrained crystal's, and the bare levels the strained film's.", "bare_work_function_eV": 5.79}, "fit": "2 cells of RuO₂(100) on 1 of TmNiSb(110), with [010] along [1-10], in 27.5 Å² and 66 atoms; the film is strained by +0.2% and −1.4% in the plane and +0.8% along its normal", "values": {"electron_barrier_eV": 0.32, "hole_barrier_eV": 0.06, "work_of_separation_J_per_m2": 3.12, "shortest_distance_across_A": 1.84, "interface_dipole_eV": 1.93}, "standard_errors": {"electron_barrier_eV": 0.2, "hole_barrier_eV": 0.2, "interface_dipole_eV": 0.2}, "definitions": {"electron_barrier_eV": "The substrate's conduction edge less the Fermi level.", "hole_barrier_eV": "The Fermi level less the substrate's valence edge.", "work_of_separation_J_per_m2": "The energy to part the interface into two relaxed slabs, with the film still strained.", "shortest_distance_across_A": "The shortest distance between an atom of the substrate and one of the film.", "interface_dipole_eV": "How far joining raises the film's levels against the substrate's, from where a common vacuum level puts them.", "standard_errors": "Rough allowances for tied endings, a field in a slab, charge in r²SCAN's bands or a semimetal's gap on the k-mesh. They aren't statistical, and leave out the method's own error."}, "search": ["the learned potential PET-MAD, with D3's dispersion, relaxed 32 placings, and has a work of separation of 2.78 J/m² for this one", "TmNiSb ends, before relaxing and in one cell of its face, in TmNiSb, TmNiSb at 2.2 Å", "RuO₂ ends, before relaxing and in one cell of its face, in O, Ru at 0.9 Å, O at 1.7 Å, O at 2.2 Å", "the potential has no spin, and was given Y in place of Tm"], "other_endings": [], "bonding": "shortest distance across 1.84 Å (O–Ni, the film's atom first); contacts within 1.17 times their covalent radii and 0.7 Å of both atoms' shortest: O–Ni 3.6 per nm² at 1.84 Å, O–Tm 10.9 per nm² at 2.15–2.38 Å, Ru–Tm 3.6 per nm² at 2.73 Å, Ru–Sb 7.3 per nm² at 2.79–3.26 Å", "structure": {"cell_A": [[4.408, 0.0, 0.0], [0.0, 6.233, 0.0], [0.0, 0.0, 48.0]], "symbols": "Tm Ni Sb Tm Ni Sb Tm Ni Sb Tm Ni Sb Tm Ni Sb Tm Ni Sb Tm Ni Sb Tm Ni Sb Tm Ni Sb Tm Ni Sb O Ru O O Ru O O Ru O O Ru O O Ru O O Ru O O Ru O O Ru O O Ru O O Ru O O Ru O O Ru O", "substrate_atoms": 30, "positions_from_the_learned_potential_A": [[2.2, 3.17, 6.76], [4.4, 1.49, 6.95], [2.2, 0.06, 6.7], [0.0, 0.0, 9.03], [2.2, 4.65, 9.03], [4.41, 3.13, 9.01], [2.2, 3.12, 11.28], [0.0, 1.56, 11.28], [2.2, 0.0, 11.28], [4.41, 0.0, 13.48], [2.2, 4.67, 13.48], [0.0, 3.12, 13.48], [2.2, 3.12, 15.68], [0.0, 1.56, 15.68], [2.2, 0.0, 15.68], [0.0, 0.0, 17.89], [2.2, 4.67, 17.89], [4.41, 3.12, 17.89], [2.2, 3.12, 20.09], [4.41, 1.56, 20.09], [2.2, 0.0, 20.09], [0.01, 0.01, 22.38], [2.2, 4.69, 22.31], [4.4, 3.11, 22.3], [2.19, 3.08, 24.48], [0.0, 1.53, 24.66], [2.24, 6.22, 24.67], [0.33, 0.48, 27.4], [2.18, 4.59, 26.74], [4.38, 3.35, 26.65], [0.35, 2.32, 41.3], [0.93, 3.88, 40.38], [1.9, 2.33, 39.53], [4.07, 3.89, 38.99], [3.21, 2.33, 38.12], [2.35, 3.89, 37.24], [0.15, 2.32, 36.73], [1.0, 3.88, 35.86], [1.83, 2.34, 34.96], [4.04, 3.89, 34.5], [3.19, 2.33, 33.61], [2.34, 3.89, 32.75], [0.13, 2.32, 32.2], [1.02, 3.88, 31.36], [1.92, 2.29, 30.52], [4.09, 3.85, 29.97], [3.21, 2.39, 29.0], [1.96, 3.84, 28.42], [0.35, 5.44, 41.3], [0.93, 0.76, 40.38], [1.9, 5.44, 39.53], [4.07, 0.77, 38.99], [3.21, 5.44, 38.12], [2.35, 0.77, 37.24], [0.15, 5.44, 36.73], [1.0, 0.77, 35.86], [1.83, 5.45, 34.96], [4.04, 0.77, 34.5], [3.19, 5.45, 33.6], [2.32, 0.77, 32.76], [0.12, 5.45, 32.2], [1.02, 0.78, 31.33], [1.91, 5.49, 30.56], [4.24, 0.72, 29.67], [3.11, 5.26, 29.08], [2.42, 0.75, 28.05]], "relaxed_positions_A": [[2.2, 3.17, 6.76], [4.4, 1.49, 6.95], [2.2, 0.06, 6.7], [0.0, 0.0, 9.03], [2.2, 4.65, 9.03], [4.41, 3.13, 9.01], [2.2, 3.12, 11.28], [0.0, 1.56, 11.28], [2.2, 0.0, 11.28], [4.41, 0.0, 13.48], [2.2, 4.67, 13.48], [0.0, 3.12, 13.48], [2.2, 3.12, 15.68], [0.0, 1.56, 15.68], [2.2, 0.0, 15.68], [0.0, 0.0, 17.89], [2.2, 4.67, 17.89], [4.41, 3.12, 17.89], [2.2, 3.12, 20.09], [4.41, 1.56, 20.09], [2.2, 0.0, 20.09], [-0.0, 0.0, 22.33], [2.2, 4.69, 22.28], [4.4, 3.12, 22.26], [2.18, 3.08, 24.39], [-0.01, 1.55, 24.52], [2.22, 6.23, 24.57], [0.4, 0.55, 27.43], [2.15, 4.6, 26.6], [4.37, 3.38, 26.5], [0.45, 2.31, 41.19], [1.03, 3.87, 40.27], [1.99, 2.31, 39.42], [4.17, 3.87, 38.87], [3.31, 2.32, 38.0], [2.45, 3.87, 37.13], [0.24, 2.31, 36.61], [1.09, 3.87, 35.74], [1.93, 2.32, 34.85], [4.13, 3.88, 34.38], [3.28, 2.32, 33.5], [2.43, 3.87, 32.63], [0.22, 2.29, 32.1], [1.11, 3.87, 31.27], [2.0, 2.29, 30.41], [4.2, 3.84, 29.92], [3.26, 2.46, 28.89], [1.94, 3.87, 28.28], [0.45, 5.43, 41.19], [1.03, 0.75, 40.27], [1.99, 5.43, 39.42], [4.17, 0.76, 38.87], [3.31, 5.43, 38.0], [2.45, 0.76, 37.13], [0.24, 5.43, 36.61], [1.09, 0.75, 35.74], [1.93, 5.44, 34.85], [4.13, 0.76, 34.38], [3.29, 5.44, 33.49], [2.42, 0.76, 32.63], [0.22, 5.45, 32.1], [1.12, 0.77, 31.22], [2.0, 5.46, 30.46], [4.33, 0.73, 29.56], [3.19, 5.18, 28.95], [2.48, 0.71, 27.94]], "largest_force_eV_per_A": 0.029}, "notes_on_the_results": {"warnings": ["The Fermi level has reached r²SCAN's own valence band, whose carriers hold it back, so the barriers are less sure. The edges are read just behind the relaxed atoms."]}, "run_times": ["structure search with the learned potential PET-MAD and D3 (66 atoms): 176 s on 16 vCPUs (AMD EPYC).", "r²SCAN+rVV10 potentials and edges of a bulk crystal in our DFT code (3 atoms): 7 s on 16 vCPUs (AMD EPYC).", "HSE06 band edges of a bulk crystal in our DFT code (3 atoms): 15 s on 16 vCPUs (AMD EPYC).", "r²SCAN+rVV10 relaxation of a slab in our DFT code, 3 runs (30 to 66 atoms): 75 to 516 s each on 16 vCPUs (Intel Xeon).", "r²SCAN+rVV10 single point of a slab in our DFT code, 3 runs (30 to 66 atoms): 51 to 225 s each on 16 vCPUs (Intel Xeon)."]}